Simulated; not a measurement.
{"reaction": "Al(CH3)3 + SiH3OH → Al(OSiH3)(CH3)2 + CH4", "site": "SiH3OH stands for a lone silanol, in its smallest model. The surface is silica.", "what": "Exchange. It breaks Al–C and H–O, and makes Al–O and H–C.", "about": "In area-selective deposition, unwanted growth often starts at a few sites or flaws of the surface that should stay bare. This is one first reaction at such a site, of a precursor, a fragment of one, an inhibitor, a co-reactant or a by-product. The second reactant is a small molecule that stands for one site of a surface, and its other groups only cap the bonds that would go on into the solid. It's free in the gas, so it lacks the solid's stiffness, crowding and neighbouring sites, and a cap that bends round and binds can set a value or a trend. Each molecule is taken as a monomer, though some dimerise, as many of Al's do. The entropies and rates are those of two free molecules, so they don't give a chance of sticking to a surface. The reaction was listed by rule, so the same pair may react faster in another way, and its molecules may never have been made. A complex may be held by a cap, and needn't be the lowest. Formulas show which atoms were joined at the start, and no multiple bonds.", "method": {"program": "PySCF 2.15.1, in Gaussian basis sets with density fitting. Elements beyond Kr have scalar-relativistic core potentials, and lighter ones no relativity.", "search": "The learned potential OrbMol-v2 searched each molecule's shapes, conformers and spins. It sought the path from random guesses with the bonds half made, and by drawing the free molecules together, and followed each saddle down on both sides. Isomers of one complex are taken to interconvert freely.", "structures": "The lowest few forms of each molecule and the lowest path's saddles were relaxed in ωB97X-D3(BJ), in def2-TZVP with def2-SVP on C and H. So were that path's intermediates, and the reactants' complex and the deepest one where the potential binds them by over 34 kJ/mol, in one whole spin. That functional also gave the harmonic vibrations (by finite differences), the dipoles, the Mayer bond orders and the Hirshfeld charges, whose free atoms are spherical, spin-restricted Hartree–Fock ones.", "energies": "Single points on those structures in def2-TZVPD, with no counterpoise correction. ωB97M-V is the main method, and each molecule has the spin that is lowest in it. Open shells are unrestricted, and so is a singlet saddle, pair's complex or molecule with a partly filled d shell, where ωB97X-D3(BJ) finds that lower. Those states were tested for stability only in that functional, from which the others start. The d⁰ molecules of Cr, Ru and Os were tested too, unless a doubt says otherwise, but are taken as open shells only where all four functionals prefer that by 8 kJ/mol or more, since exact exchange favours it. Other singlet molecules are restricted and untested. r²SCAN has no exact exchange, and usually puts barriers too low. Spin–orbit coupling is left out, but for the levels of free O, OH and halogen atoms, which are from separate first-order PBE0 runs in our DFT code.", "CCSD(T)": "On restricted Hartree–Fock orbitals with a frozen core, in def2-TZVPP, plus MP2's change on going to def2-QZVPP. It isn't extrapolated to a complete basis. Transition metals' outer s and p shells, and the d shells of Ga to Br and In to I, are correlated in these valence bases with no counterpoise correction, which overbinds their saddles and complexes (by up to 26 kJ/mol, or 39%, in a few tests in MP2).", "thermal_terms": "Ideal gases at 1 bar, of rigid rotors with unscaled harmonic vibrations, each in one conformer. The entropy of modes under about 100 cm⁻¹ is damped by Grimme's formula. All the methods share these terms.", "rates": "Transition-state theory from the free reactants over each saddle, with Eckart's tunnelling. That is in series with their meeting, as hard spheres 5 Å across, and with the products' parting, by detailed balance with such a meeting (or for a single product, with its falling apart at kT/h). They're forward rates, in the limit of high pressure, with any complex in a steady state. An error of 10 kJ/mol changes one eightfold at 300 °C. The shared entropies' error can be tenfold too, and isn't in the spread."}, "known_errors": ["Against measurements on small molecules, ωB97M-V missed three of our five marks. Its reaction enthalpies are off by 7 kJ/mol on average (8%) in 27 cases with no transition metal, which passed, and by 20 (24%) in 14 with one, which missed. Its 16 rates of abstraction are off threefold on average, which passed. Its 12 other rates are off twentyfold, and their changes between like cases by 106%, which missed. The worst are its only two of transition metals: Ti(NMe2)4 with NH3 is ten million times too slow, for no known reason, and Fe(CO)4 with H2, which changes spin, 20,000 times too fast. Its 20 activation energies are off by 7 kJ/mol (42%), which missed. In that order CCSD(T), which lacks that Ti case, is off by 6%, 16%, elevenfold, eightfold and 21%. Four more cases have no calculated rate. Nearly all the rates are of silanes and germanes, and none is of Mo, W, Ru, Rh or Ir, nor of an exchange between centres, a silylation, an addition to an oxo or a transfer of O.", "In 47 random cases with a rate, most of them small, a separate search from other random starts gave one over ten times higher in 1 (2%), by 300,000 times, and over ten times lower in 2.", "DFT refines only the potential's lowest saddle for a stage, unless that fails. ", "No site's model was checked against a measurement on a surface. So a small difference between two sites may be chance."], "molecules": {"Al(CH3)3": {"spin": "singlet", "reacting_bonds": ["Al–C 1.96 Å, order 1.05"], "dipole_D": 0.01, "symmetry_number": 6}, "SiH3OH": {"spin": "singlet", "reacting_bonds": ["H–O 0.96 Å, order 0.94"], "dipole_D": 1.35, "symmetry_number": 1}, "Al(OSiH3)(CH3)2": {"spin": "singlet", "reacting_bonds": ["Al–O 1.70 Å, order 1.10"], "charges_e": ["Al +0.65"], "dipole_D": 1.36, "symmetry_number": 1}, "CH4": {"spin": "singlet", "reacting_bonds": ["H–C 1.10 Å, order 1.00"], "dipole_D": 0.0, "symmetry_number": 12}}, "reaction_enthalpy_at_298_K_kJ_mol": {"ωB97M-V": -170.6, "PW6B95-D3(BJ)": -174.2, "PBE0-D3(BJ)": -165.5, "r²SCAN-D4": -174.9, "CCSD(T)": -173.9, "range": "9.4 kJ/mol, 5% of their mean size", "signs": "agree"}, "of_which_zero_point_kJ_mol": 3.5, "reaction_entropy_at_298_K_J_mol_K": -14.4, "ωB97M-V_reaction_free_energy_at_1_bar_kJ_mol": {"100 °C": -164.6, "200 °C": -162.1, "300 °C": -159.3, "400 °C": -156.2}, "paths": [{"whole_spin": "singlet", "tries": 128, "path": "The lowest found. A lower one may exist.", "stages": [{"saddle_between": "the reactants' complex and the products' complex, by descents on the potential, whose saddle is like this one", "imaginary_mode_cm-1": "1102i", "enthalpy_over_the_free_reactants_at_298_K_kJ_mol": {"ωB97M-V": -24.3, "PW6B95-D3(BJ)": -25.0, "PBE0-D3(BJ)": -33.3, "r²SCAN-D4": -41.5, "CCSD(T)": -22.3, "range": "19.2 kJ/mol, 66% of their mean size", "signs": "agree"}, "of_which_zero_point_kJ_mol": -1.0, "entropy_at_298_K_J_mol_K": -163.4, "parting": ["Al–C 2.11 Å, order 0.71", "H–O 1.14 Å, order 0.51"], "forming": ["Al–O 1.91 Å, order 0.54", "H–C 1.54 Å, order 0.34"], "other_bonds_between_the_two": ["Al–H 1.82 Å, order 0.13"], "charge_on_the_first_reactants_atoms_e": -0.02, "structure_Å": "Al 0.00 0.00 0.00; C 0.97 1.68 -0.18; H 0.91 2.09 -1.20; H 0.57 2.45 0.50; H 2.04 1.56 0.07; C 0.35 -1.28 -1.63; H -0.06 -2.30 -1.72; H 1.36 -1.43 -1.18; H 0.54 -0.88 -2.64; C -0.15 -0.99 1.68; H 0.84 -1.29 2.06; H -0.63 -0.39 2.47; H -0.74 -1.92 1.57; O -1.73 0.08 -0.82; H -1.01 -0.61 -1.38; Si -3.21 -0.43 -0.27; H -3.21 -1.90 -0.11; H -3.47 0.23 1.03; H -4.25 -0.04 -1.25"}], "lowest_complexes_found": [{"what": "the reactants' complex", "enthalpy_over_the_free_reactants_at_298_K_kJ_mol": {"ωB97M-V": -66.7, "PW6B95-D3(BJ)": -65.3, "PBE0-D3(BJ)": -64.8, "r²SCAN-D4": -67.1, "range": "2.3 kJ/mol, 3% of their mean size", "signs": "agree"}, "entropy_at_298_K_J_mol_K": -153.5, "parting": ["Al–C 1.98 Å, order 1.03", "H–O 0.96 Å, order 0.91"], "forming": ["Al–O 2.03 Å, order 0.39", "H–C 2.82 Å, order 0.00"], "charge_on_the_first_reactants_atoms_e": -0.26}]}], "rates": {"°C": [100, 200, 300, 400], "log10_rate_constant_cm3_per_molecule_and_s": {"ωB97M-V": [-11.6, -12.2, -12.5, -12.7], "PW6B95-D3(BJ)": [-11.5, -12.1, -12.4, -12.7], "PBE0-D3(BJ)": [-10.4, -11.2, -11.7, -12.0], "r²SCAN-D4": [-9.6, -10.3, -10.9, -11.4], "CCSD(T)": [-11.9, -12.4, -12.7, -12.9], "range": [2.3, 2.1, 1.8, 1.5]}, "ωB97M-V_log10_chance_per_collision": [-2.2, -2.8, -3.2, -3.5], "ωB97M-V_limited_at_300_°C_by": "a saddle", "ωB97M-V_tunnelling_factor_at_the_highest_saddle": [1.0, 1.0, 1.0, 1.0]}, "doubts": ["Some of these results are doubtful; see the notes after them."], "notes_on_the_results": {"doubts": ["Its highest saddle lies below the free reactants in electronic energy, where transition-state theory overstates the rate. No barrier was sought on the way into the complex before it."]}, "run_times": ["search over shapes, conformers and spins, with the learned potential OrbMol-v2, 4 runs (5 to 14 atoms): 9 to 26 s each on 4 vCPUs (AMD EPYC, Intel Xeon).", "ωB97X-D3(BJ) relaxations and vibrations, and single points in four functionals, in PySCF, 3 runs (5 to 13 atoms): 15 to 320 s each on 4 vCPUs (AMD EPYC).", "ωB97X-D3(BJ) relaxations and vibrations, and single points in four functionals, in PySCF (14 atoms): 480 s on 8 vCPUs (AMD EPYC).", "search for a reaction's path, with the learned potential OrbMol-v2, 2 runs (19 atoms): 391 to 446 s each on 16 vCPUs (AMD EPYC).", "ωB97X-D3(BJ) saddle search and vibrations, and single points in four functionals, in PySCF (19 atoms): 860 s on 8 vCPUs (AMD EPYC).", "ωB97X-D3(BJ) relaxation of a complex, its vibrations, and single points in four functionals, in PySCF (19 atoms): 938 s on 8 vCPUs (AMD EPYC).", "CCSD(T) in a triple-zeta basis, and MP2 in that and a quadruple-zeta one, in PySCF (19 atoms): 2,728 s on 16 vCPUs (AMD EPYC).", "CCSD(T) in a triple-zeta basis, and MP2 in that and a quadruple-zeta one, in PySCF, 2 runs (13 to 14 atoms): 398 to 495 s each on 8 vCPUs (AMD EPYC).", "CCSD(T) in a triple-zeta basis, and MP2 in that and a quadruple-zeta one, in PySCF, 2 runs (5 to 6 atoms): 7 to 28 s each on 4 vCPUs (AMD EPYC)."]}